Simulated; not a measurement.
{"formula": "Fr2NaAlAs2", "space_group": "Ibam", "property": "Bader charges", "method": {"name": "r²SCAN+rVV10, with Bader's analysis of the density", "program": "our DFT code", "known_error": "In our tests on over 100 crystals, our DFT code's and VASP's mean charges of an element differed by 0.01 e in the median, and by about 0.3 e at most, in perchlorates, where our DFT code's match a calculation with all the electrons."}, "notes": ["A Bader charge is not an oxidation state: in a salt it's usually smaller, and in an alloy it also counts how the atoms share the space.", "Our own script averages the atoms' charges, and gives any maximum of the density on a bond between two like atoms of a non-metal or metalloid to those atoms.", "The values leave out spin–orbit coupling.", "The remaining notes are on the crystal's structure and ground state.", "Nearly all the compounds of Fr from which the hull is built are copies of like elements' compounds, so a missing competing phase is likelier than usual.", "The gap in r²SCAN+rVV10 is typically 20 to 30% too narrow, by our tests."], "structure": {"cell": {"a": 6.877, "b": 16.785, "c": 6.582}, "sites": [["Fr", "8j", 0.226, 0.1752, 0], ["Na", "4a", 0, 0, 0.25], ["Al", "4b", 0.5, 0, 0.25], ["As", "8j", 0.1998, 0.4191, 0]], "relaxed_in": "r²SCAN+rVV10", "starting_structure": "a guess, made by putting other elements into another crystal's structure, with its cell estimated from like compounds, by learned potentials and a fit to DFT's volumes"}, "values": {"mean_charges_e": {"Fr": 0.68, "Na": 0.8, "Al": 1.93, "As": -2.04}, "mean_basin_volumes_Å3": {"Fr": 42.8, "Na": 9.8, "Al": 8.3, "As": 43.1}}, "ground_state": {"method": "r²SCAN+rVV10", "program": "our DFT code", "energy_above_hull_meV_per_atom": 0, "magnetic_order": "none"}, "run_times": {"this_property": ["Our DFT code, r²SCAN+rVV10 single point with Bader charges (12 atoms, 120 k-points): 62 s on 4 vCPUs (Intel Xeon)."]}}